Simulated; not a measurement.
{"formula": "FrBS2", "space_group": "R-3c", "property": "relaxed structure and formation energy", "method": {"name": "r²SCAN+rVV10", "program": "dft", "known_error": "On compounds with a large volume per atom in our tests, it missed measured formation enthalpies by 0.06 eV per atom and volumes by 1.7% on average."}, "notes": ["A learned potential took the relaxation's first steps, and DFT finished it. No distortion of lower symmetry was looked for, except any that an order of spins or orbitals brings, so the crystal may be unstable against one.", "The values with spin–orbit coupling rest on a further run, with no atom moved. All the others leave it out.", "The hull is built from a list of measured and predicted phases of these elements, in the same method. Most of those were relaxed by a learned potential and then loosely by DFT, which in a few left the potential's cell as it was.", "A label such as S1 counts that element's sites, in the structure's order.", "Nearly all the compounds of Fr from which the hull is built are copies of like elements' compounds, so a missing competing phase is likelier than usual.", "Francium has no stable isotope, so this crystal is radioactive.", "The gap in r²SCAN+rVV10 is typically 20 to 30% too narrow, by our tests."], "structure": {"cell": {"a": 16.609, "c": 9.397}, "sites": [["Fr", "18e", 0.442, 0, 0.25], ["B", "18e", 0.1084, 0, 0.25], ["S", "18e", 0.2152, 0, 0.25], ["S", "18e", 0.8878, 0, 0.25]], "relaxed_in": "r²SCAN+rVV10", "before_relaxation": {"source": "a guess, made by putting other elements into another crystal's structure, with its cell estimated from like compounds, by learned potentials and a fit to DFT's volumes", "space_group": "R-3c", "cell": {"a": 16.699, "c": 9.569}, "sites": [["Fr", "18e", 0.4468, 0, 0.25], ["B", "18e", 0.1094, 0, 0.25], ["S", "18e", 0.2172, 0, 0.25], ["S", "18e", 0.887, 0, 0.25]]}}, "values": {"formation_energy_eV_per_atom": -0.998, "energy_above_hull_meV_per_atom": 0, "band_gap_eV": 3.16, "gap_is_direct": true, "least_direct_gap_eV": 3.16, "density_g_per_cm3": 3.97, "volume_Å3_per_atom": 31.18, "magnetic_order": "none", "formation_energy_with_spin_orbit_eV_per_atom": -0.999, "band_gap_with_spin_orbit_eV": 3.13, "least_direct_gap_with_spin_orbit_eV": 3.13, "dimensions_of_bonding": 3, "is_polar": false, "nearest_neighbours_Å": {"B–S": 1.77, "Fr–S": 3.55}, "neighbours": {"Fr": "7 S at 3.55 to 3.77 Å", "B": "3 S (1 at 1.77 and 2 at 1.83 Å)", "S1": "1 B at 1.77 Å and 5 Fr (2 at 3.59, 2 at 3.66 and 1 at 3.77 Å)", "S2": "2 B at 1.83 Å (117° apart) and 2 Fr at 3.55 Å"}, "shortest_distances_of_other_pairs_Å": {"Fr–B": 4.05}, "lowest_mixture_of_other_formulas": [{"formula": "FrBS3", "space_group": "P2_1/c", "share_of_atoms": 0.451, "formation_energy_eV_per_atom": -0.866, "structure_is_by_analogy": true}, {"formula": "Fr4B9S9", "space_group": "P-1", "share_of_atoms": 0.306, "formation_energy_eV_per_atom": -0.877, "structure_is_by_analogy": true}, {"formula": "Fr3BS3", "space_group": "P2_1/c", "share_of_atoms": 0.243, "formation_energy_eV_per_atom": -1.211, "structure_is_by_analogy": true}], "energy_above_that_mixture_meV_per_atom": -45}, "notes_on_the_results": {"notes": ["Through its 3 S, B shares corners with 2 B (B–S–B 117°). That count leaves out Fr.", "The formation energy is relative to bcc Fr (a calculated form, as the solid has never been made), α-rhombohedral B and orthorhombic S₈.", "Another structure of this formula, one built by analogy with a form of CsBS₂, in space group Immm, lies 37 meV per atom above the crystal.", "The relaxed crystal is itself among the listed phases, one built by analogy with a form of RbBS₂.", "No moments survive from a start with parallel spins.", "The band gap is direct, at Γ."]}, "run_times": {"relaxation_and_ground_state": ["The learned potential PET-MAD, first guess at the structure, which DFT may not use (24 atoms): 16 s on 4 vCPUs (AMD EPYC).", "r²SCAN+rVV10 single point, 2 runs (24 atoms): 45 s (4×4×4 k-mesh) and 63 s (3×3×3 k-mesh, spin-polarised) on 16 vCPUs (Intel Xeon).", "r²SCAN+rVV10 single point (24 atoms, 3×3×3 k-mesh): 79 s on 4 vCPUs (Intel Xeon).", "r²SCAN+rVV10 relaxation (24 atoms, 3×3×3 k-mesh, 7 steps): 54 s on 16 vCPUs (AMD EPYC).", "r²SCAN+rVV10 single point with band energies, 3 runs (24 atoms, 3×3×3 k-mesh): from 33 s (bands at 9 k-points) to 53 s (bands at 23 k-points) on 16 vCPUs (Intel Xeon), summing to 2.0 min.", "r²SCAN+rVV10+SOC single point with band energies (24 atoms, 3×3×3 k-mesh, bands at 8 k-points): 2.8 min on 16 vCPUs (Intel Xeon).", "Together these used 2.1 vCPU-hours."]}}